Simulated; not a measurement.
{"formula": "ScNb6Cl18", "space_group": "R-3", "property": "effective masses", "method": {"name": "r²SCAN+rVV10 without spin–orbit coupling or phonons, as the bare bands' conductivity masses, averaged over each edge's carriers at 300 K", "program": "The DFT code and BoltzTraP2 26.3.1"}, "notes": ["A carrier's mass is the harmonic mean over directions.", "The distance to the next band is the least at one k-point, among the states within 0.1 eV of the edge.", "The moments are held in their order, which a real crystal may have lost at 300 K. Another order, even of nearly the same energy, can halve or double a heavy mass.", "Values are capped at 50 mₑ. A heavier mass is only rough, and the interpolation's noise can make it far too light.", "The remaining notes are on the crystal's structure and ground state.", "r²SCAN+rVV10 can choose the wrong magnetic order, or give one to a crystal that really has none."], "caution": "Some of these results are doubtful; see the notes after them.", "values": {"electron_mass_mₑ": "over 50", "electron_masses_by_direction_mₑ": {"in the ab plane": "over 50", "along c": "over 50"}, "electron_density_of_states_mass_mₑ": 12, "effective_density_of_conduction_states_at_300_K_per_cm3": 1e+21, "distance_to_the_next_conduction_band_of_its_spin_eV": 0.74, "hole_mass_mₑ": "over 50", "hole_masses_by_direction_mₑ": {"in the ab plane": "over 50", "along c": "over 50"}, "hole_density_of_states_mass_mₑ": 9.8, "effective_density_of_valence_states_at_300_K_per_cm3": 7.7e+20, "distance_to_the_next_valence_band_of_its_spin_eV": 1.0}, "structure": {"cell": {"a": 9.166, "c": 24.938}, "sites": [["Sc", "3a", 0, 0, 0], ["Nb", "18f", 0.0449, 0.204, 0.5483], ["Cl", "18f", 0.0311, 0.2375, 0.9425], ["Cl", "18f", 0.0491, 0.2447, 0.1678], ["Cl", "18f", 0.0514, 0.2363, 0.3884]], "relaxed_in": "r²SCAN+rVV10", "starting_structure": "a guess, made by putting other elements into another crystal's structure, and relaxing or resizing it with learned potentials"}, "ground_state": {"method": "r²SCAN+rVV10", "program": "dft", "energy_above_hull_meV_per_atom": 5, "magnetic_order": "antiferromagnetic"}, "notes_on_the_results": {"notes": ["Electrons: 55 mₑ in the ab plane and 760 along c, with a harmonic mean of 79. Their density-of-states mass, with all bands and valleys, is 12.0 mₑ. At the edge's own wavevector, the next band of its spin lies 0.80 eV higher. Among the states within 0.1 eV of the edge, that vertical distance falls to about 0.74 eV.", "Holes: 59 mₑ in the ab plane and 650 along c, with a harmonic mean of 85. Their density-of-states mass, with all bands and valleys, is 9.77 mₑ. At the edge's own wavevector, the next band of its spin lies 1.06 eV lower. Among the states within 0.1 eV of the edge, that vertical distance falls to about 1.00 eV.", "The gap of these bands, 0.28 eV, is well under HSE06's, 0.70, so their edges may be other states than the real ones, or have other shapes.", "The magnetic cell is twice as large as the crystal's primitive cell. That folds the bands, so the next band can be the same one, brought from another wavevector.", "The remaining notes are on the crystal's structure and ground state.", "Each spin is spread over several atoms or lies between them. The spin density's absolute value adds up to 1.15 μB per formula unit, and the moments within atomic spheres, without their signs, to 0.62. The state that counts as parallel spins has a net moment of 1.00 μB per formula unit.", "In r²SCAN+rVV10, a gap as narrow as this crystal's is often half the real one, or less."], "on_the_method": {"known_error": "We have no test on magnets or on bands as narrow as its electrons' and holes', whose masses depend strongly on the functional, and whose real carriers often hop as small polarons."}}, "run_times": {"this_property": ["r²SCAN+rVV10 single point with band energies, 4 runs (50 atoms, 32 k-points, spin-polarised): from 55 s (bands at 9 k-points) to 24 min (bands at 320 k-points) on 16 vCPUs (Intel Xeon), summing to 34 min.", "r²SCAN+rVV10 single point with band energies (50 atoms, 32 k-points, bands at 1 k-point, spin-polarised): 1.8 min on 4 vCPUs (Intel Xeon).", "BoltzTraP2, band interpolation and Boltzmann transport (50 atoms, 4 bands, 12 irreducible k-points): 3 s on 4 vCPUs (Intel Xeon).", "Together these used 9.3 vCPU-hours."]}}